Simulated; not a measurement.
{"formula": "Ta2Se9", "space_group": "C2/c", "property": "effective masses", "method": {"name": "r²SCAN+rVV10 without spin–orbit coupling or phonons, as the bare bands' conductivity masses, averaged over each edge's carriers at 300 K", "program": "The DFT code and BoltzTraP2 26.3.1"}, "notes": ["A carrier's mass is the harmonic mean over directions.", "The distance to the next band is the least at one k-point, among the states within 0.1 eV of the edge.", "Coordinates of k are in the reciprocal axes of the conventional cell."], "caution": "Some of these results are doubtful; see the notes after them.", "values": {"electron_mass_mₑ": 0.87, "electron_masses_by_direction_mₑ": {"at 9° from c": 0.4, "along b": 2.1, "at 9° from the normal to the bc plane": 2.1}, "electron_density_of_states_mass_mₑ": 1.9, "effective_density_of_conduction_states_at_300_K_per_cm3": 6.4e+19, "conduction_bottom_at": "near k = (0.16, 1, −0.38)", "distance_to_the_next_conduction_band_eV": 0.0, "hole_mass_mₑ": 2.7, "hole_masses_by_direction_mₑ": {"at 14° from the normal to the bc plane": 1.3, "at 14° from c": 5.6, "along b": 6.9}, "hole_density_of_states_mass_mₑ": 3.5, "effective_density_of_valence_states_at_300_K_per_cm3": 1.7e+20, "valence_top_at": "zone-boundary point k = (0, 1, 0)", "distance_to_the_next_valence_band_eV": 0.02}, "structure": {"cell": {"a": 10.887, "b": 12.798, "c": 8.178, "beta": 95.09}, "sites": [["Ta", "8f", 0.1313, 0.2315, 0.4137], ["Se", "4e", 0, 0.0814, 0.25], ["Se", "8f", 0.0588, 0.1475, 0.9583], ["Se", "8f", 0.1038, 0.3065, 0.1031], ["Se", "8f", 0.1615, 0.3484, 0.6793], ["Se", "8f", 0.2344, 0.4186, 0.4433]], "relaxed_in": "r²SCAN+rVV10", "starting_structure": "a guess, made by putting other elements into another crystal's structure, and relaxing or resizing it with learned potentials"}, "ground_state": {"method": "r²SCAN+rVV10", "program": "dft", "energy_above_hull_meV_per_atom": 31, "magnetic_order": "none"}, "notes_on_the_results": {"notes": ["The gap of these bands, 0.59 eV, is well under HSE06's with spin–orbit coupling, 1.10, so their edges may be other states than the real ones, or have other shapes.", "The remaining notes are on the crystal's structure and ground state.", "At its size, the gap in r²SCAN+rVV10 is typically 20 to 40% too narrow, by our tests, and can be under half the real one."], "on_the_method": {"known_error": "These bands' gap is far from HSE06's, which our tests don't cover, and a light band's mass can then be off by a factor of two or more."}}, "run_times": {"this_property": ["r²SCAN+rVV10 single point with band energies, 7 runs (22 atoms, 48 k-points): from 10 s (bands at 1 k-point) to 94 s (bands at 320 k-points) on 16 vCPUs (AMD EPYC), summing to 6.1 min.", "BoltzTraP2, band interpolation and Boltzmann transport (22 atoms, 4 bands, 644 irreducible k-points): 11 s on 4 vCPUs (Intel Xeon).", "Together these used 99 vCPU-minutes."]}}